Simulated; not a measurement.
{"formula": "Ba3Sr2Ti5O15", "space_group": "C2/m", "property": "a U for most anions' p and metals' d shells, and the gap", "method": {"name": "ACBN0, starting from the crystal as relaxed in r²SCAN", "program": "Octopus 16.4; Quantum ESPRESSO 7.5", "run_in": "PBEsol+U by ACBN0", "as_run": ["Octopus calculated a U, less its J, for each shell below, from its own orbitals and occupations by ACBN0, self-consistently in PBEsol, without spin or spin–orbit coupling and with no atom moved."], "by_quantity": ["band gap: PBEsol with ACBN0's U's"], "in_general": "ACBN0 gives most anions' p shells and most metals' filled or filling d shells a U, from their Hartree–Fock energy, self-consistently in PBEsol without spin–orbit coupling. Its orbitals aren't orthogonalised, which can change gaps by 1 eV. A magnet starts from its ground state's order, and its orbitals' states aren't searched. On 67 crystals, four magnetic, our tests missed measured gaps by 0.5 eV on average, and by up to 2.4. Octopus calculates the U's and the bands, and Quantum ESPRESSO checks the gap with the same U's. Our own scripts read the gaps from them.", "caveats": ["The real crystal has Ba and Sr at random. This is an ordered model of it, in a supercell of five formula units, which isn't cubic."]}, "notes": ["Octopus calculated a U, less its J, for each shell below, from its own orbitals and occupations by ACBN0, self-consistently in PBEsol, without spin or spin–orbit coupling and with no atom moved.", "The band edges were sought on the k-mesh, and at the ground state's own edges and nearest valleys."], "values": {"band_gap_by_ACBN0_in_eV": 2.83, "mean_U_of_the_most_electronegative_anion's_p_shell_by_ACBN0_in_eV": 7.3}, "structure": {"cell": {"a": 16.79, "b": 5.602, "c": 6.861, "beta": 105.8}, "sites": [["Ba", "2a", 0, 0, 0], ["Ba", "4i", 0.4002, 0, 0.6016], ["Sr", "4i", 0.1997, 0, 0.8006], ["Ti", "2c", 0, 0, 0.5], ["Ti", "4i", 0.2011, 0, 0.2999], ["Ti", "4i", 0.3978, 0, 0.0995], ["O", "2b", 0, 0.5, 0], ["O", "4f", 0.25, 0.25, 0.5], ["O", "4i", 0.1006, 0, 0.3996], ["O", "4i", 0.2994, 0, 0.1989], ["O", "8j", 0.0523, 0.2475, 0.7002], ["O", "8j", 0.1533, 0.2504, 0.0971]], "relaxed_in": "r²SCAN", "starting_structure": "a guess, made by putting Sr on some of the Ba sites of a supercell of BaTiO3"}, "notes_on_the_results": {"notes": ["Hubbard U: Ti1 3d 0.47, Ti2 3d 0.50, Ti3 3d 0.47, O1 2p 7.11, O2 2p 7.43, O3 2p 7.21, O4 2p 7.57, O5 2p 7.26 and O6 2p 7.41 eV. No other shell gets one. A state counts towards a U by its share on that shell, so the U is smaller, often by half, where the shell's band mixes with another.", "Band gap: those U's give 2.83 eV (Quantum ESPRESSO, which checks it, gives 2.88 eV). It is indirect, and the least direct one is 2.97 eV. In plain PBEsol, on the same structure, the gap is 1.78 eV."]}, "run_times": {"this_calculation": ["Octopus, PBEsol ACBN0 self-consistent DFT+U ground state with a second run without U (25 atoms, 16 k-points, 52×34×52 real-space grid): 97 min on 16 vCPUs (AMD EPYC)."]}}